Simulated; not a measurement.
{"film": "amorphous In–Ga–Zn oxide (In:Ga:Zn = 1:1:4)", "defect": "an oxygen vacancy", "series": "Oxygen vacancies in amorphous In–Ga–Zn oxide (In:Ga:Zn = 1:1:4), from site to site", "method": "Plane-wave PAW DFT in our DFT code, at the one k-point (¼, ¼, ¼) and at the film's own fixed lattice. r²SCAN found the structures, with the middle of a smooth cutoff at 330 eV in the searches and then at 540 eV. HSE06, DD-PBE0 and HISS are single points at those structures, at 510 eV. DD-PBE0 has 1/ε∞ = 0.272 of exact exchange, by the film's calculated ε∞, and HISS is a double range-separated hybrid. An even number of electrons was relaxed without spin, and then tested for a lower magnetic state in r²SCAN, but in the hybrids only at saddles with a narrow gap. \"HSE06, relaxed\" is no single point, but has each structure converged again in HSE06. At each charge DFT relaxed starting structures about the site, and for a full shell that stayed there a learned potential proposed more. The lowest form at the site was taken, which needn't be the lowest in the cell. Where hops were searched, it then settled, step by step, into any lower minimum that it reaches with its electrons kept, either over less than 0.2 eV or, if that minimum is no hop away, by a way no higher than its lowest hop. Values are for the settled form unless they say otherwise. A vacancy lies at that O site of the perfect film which is left over when all O are matched to those by the least movement, so it can move while trapped electrons stay on some of the same metals. An ionised one often settles at another site, and its main level then includes that move. Annealing, which wasn't done, would let an ionised one find lower sites and the glass close up further about it, and so raise its levels. A hop moves an O or H by over 1.5 Å to another site, or changes what an H is bonded to. It keeps any trapped electrons at every minimum and saddle on its way, and in r²SCAN has a barrier back of at least 0.15 eV. Its barrier is r²SCAN's highest saddle over the start, with no zero-point energy or correction for images. Where it has several, those within 0.1 eV of that one were tested too, and some lower ones, as where its prefactor is large. Its rate adds the waiting time over any of them that lengthens the wait by a quarter or more in some method. An untested one may still be the slowest. A rate is along that one way, and counts no time in any minimum but the start. A hop's end may fall further. A single hop may be undone, so these aren't the activation energies of diffusion. Climbing-image nudged elastic bands (NEBs) ran towards the likeliest neighbouring minima. A saddle was sought at each hump, and any that converged was relaxed down both sides, until saddles, or NEBs with no hump, joined the two ends, or a few rounds had run. The lowest hops found are given, with each sort of end in turn. Rates are from harmonic transition-state theory with quantum modes and no thermal expansion, times Skodje and Truhlar's tunnelling factor for a parabolic barrier. A prefactor is one saddle's rate divided by exp(−barrier/kT), so it includes the zero-point energy, which the barrier leaves out. Every method's rate has r²SCAN's prefactor, in which any other mode within 15 cm⁻¹ of zero counts as 15. The modes are the whole cell's, at the lower cutoff. Structures and charges are r²SCAN's. In, Ga and Zn count as bonded to O within 2.65, 2.35 and 2.5 Å, and to H within 2.45, 2.2 and 2.25. A bond to O is broken or made if it passes that by 0.15 Å on both sides. Coordinates are in Å from the O, the vacant site, the H or the middle of two H.", "film's_making": "The film is modelled by 6 cubic, periodic and stoichiometric cells of 156 atoms, with no surface and no hydrogen of their own. A learned potential cooled each from a melt, at 10 K/ps from 1,900 to 700 K, at no pressure. 2 more of this film's cells were dropped for beginning to crystallise. r²SCAN relaxed the cells to zero pressure, though a cube keeps a shear stress of about 1 GPa, and aged them: it put a vacancy (neutral, and +2) or a proton at each O, or a hydride beside each metal atom, relaxed, undid that and relaxed again, and kept any form that was over 0.04 eV lower with no O–O or metal–metal bond. A wider search can still find lower ones. A sputtered or ALD film isn't made so, and its structure may differ.", "known_errors": "At 34 sites r²SCAN's search was repeated with twice the effort and another seed. Of their 50 lowest barriers, 37 stayed within 0.05 eV. The rest moved by a median of 24%, and three several-fold, mostly as the defect began in another form. At the full cutoff and with opposite finite differences, 12 hops' r²SCAN prefactors moved by 0.08 of a decade (root mean square; 20%), but the harmonic approximation itself wasn't tested. Converged again in cells eight times as large, in r²SCAN at the lower cutoff, 61 barriers moved by 0.10 eV (root mean square; 12% of their mean), and most where the defect rearranges the film widely. Nine more had saddles whose filled level lay over r²SCAN's conduction edge or within 0.3 eV of it, and at least four of those ionised. Even with their electrons kept at the defect, the nine fell by 25% on average (17% in HSE06 at those structures), and two by over 75%. At the same structures, 31 r²SCAN barriers differed in VASP by 0.05 eV (root mean square; 6%). Against the RPA at the same structures, 36 barriers of defects with H were on average 12% lower in r²SCAN, and 7 to 8% in HSE06 and DD-PBE0, while HISS's scattered by 12%. For 24 of bare vacancies, the root mean square difference was 5% in HSE06 and DD-PBE0, 10% in r²SCAN and 14% in HISS. ", "lab_check": "We found no measured barrier or rate that is known to be this defect's, so these values are unchecked. Models of films' anneals and transistors' drift that were built on like calculations have missed their tests against measurements.", "cell": {"atoms": "In12 Ga12 Zn48 O84", "side_Å": 12.52, "film's_density_g/cm³": 5.7}, "site": "cell 4, site 133 (Zn4), an O that was chosen at random, apart from its cell's others", "charges": [{"charge": "+2", "start": {"vacant_O_site_in_the_perfect_film": {"its_metals_(and_how_many_O_each_has)": "Zn at 1.89 Å (4 O), Zn at 1.99 Å (4 O), Zn at 2.03 Å (4 O), Zn at 2.08 Å (4 O)", "Bader_charge_e": -1.28, "electron's_potential_energy_over_the_mean_at_O_eV": 0.21}}, "search": "13 relaxations at neighbouring places, 27 NEBs and 23 saddles", "hops": [{"hop": "the vacancy moves", "saddles_on_the_way": 2, "film's_change": {"furthest_move": "O by 1.69 Å", "move_over_0.5_Å": "3 O and 3 Zn", "bonds_broken": "3 Zn–O", "bonds_made": "3 Zn–O"}, "saddle": {"its_unstable_mode_moves_most": "O", "moving_O's_metals": "Zn at 1.93 Å (4 O), Zn at 1.96 Å (4 O), Zn at 1.96 Å (4 O)", "atoms_within_3.5_Å_of_the_moving_O_xyz": "O 0.00 0.00 0.00; Zn -1.49 -0.13 1.22; Zn 1.79 0.70 0.38; Zn -1.29 0.19 -1.47; Zn 0.48 -2.64 0.75; O -0.67 -1.86 2.09; O -2.86 0.30 -0.31; O 2.30 -0.47 1.98; O -1.86 -1.86 -1.66; O 3.04 -0.45 -0.71; Zn 2.04 -0.24 -2.38; O 1.62 1.62 -2.35", "imaginary_wavenumber_cm⁻¹": 72}, "end": {"metals_about_the_emptied_site": "InZn3"}, "end_over_the_start_eV": {"r²SCAN": -0.44, "HSE06": -0.44, "DD-PBE0": -0.45, "HISS": -0.49, "HSE06, relaxed": -0.45}, "barrier_eV": {"r²SCAN": 0.27, "HSE06": 0.31, "DD-PBE0": 0.3, "HISS": 0.26, "HSE06, relaxed": 0.31}, "barrier's_range_across_methods": {"eV": 0.05, "percent_of_their_mean": 19}, "zero-point_change_eV": 0.01, "rates": {"100 °C": {"prefactor_THz": 5.3, "log10_of_the_rate_per_second": {"r²SCAN": 9.1, "HSE06": 8.5, "DD-PBE0": 8.6, "HISS": 9.2, "HSE06, relaxed": 8.5}, "range_in_decades": 0.7}, "250 °C": {"prefactor_THz": 6.0, "log10_of_the_rate_per_second": {"r²SCAN": 10.2, "HSE06": 9.8, "DD-PBE0": 9.8, "HISS": 10.3, "HSE06, relaxed": 9.8}, "range_in_decades": 0.5}, "400 °C": {"prefactor_THz": 6.3, "log10_of_the_rate_per_second": {"r²SCAN": 10.8, "HSE06": 10.5, "DD-PBE0": 10.5, "HISS": 10.9, "HSE06, relaxed": 10.5}, "range_in_decades": 0.4}}}, {"hop": "the vacancy moves", "saddles_on_the_way": 1, "film's_change": {"furthest_move": "O by 1.79 Å", "move_over_0.5_Å": "5 O and 5 Zn", "bonds_broken": "5 Zn–O", "bonds_made": "1 In–O and 6 Zn–O"}, "saddle": {"its_unstable_mode_moves_most": "O", "moving_O's_metals": "Zn at 1.92 Å (4 O), Zn at 1.95 Å (4 O), In at 2.08 Å (4 O)", "atoms_within_3.5_Å_of_the_moving_O_xyz": "O 0.00 0.00 0.00; Zn 0.08 0.74 -1.77; Zn -1.05 -1.32 0.98; In 1.40 0.72 1.35; O -0.73 -0.35 2.59; Zn -1.21 -2.22 -1.65; Zn 1.94 -1.77 -1.57; O -1.32 -0.56 -2.71; O 1.45 -0.37 -2.71; O 2.81 1.31 -0.06; O -2.53 -1.92 -0.17; O 0.63 2.65 -1.86; Zn -2.00 2.58 0.66; O 0.57 -3.13 -1.42", "imaginary_wavenumber_cm⁻¹": 96}, "end": {"metals_about_the_emptied_site": "InZn3"}, "end_over_the_start_eV": {"r²SCAN": -0.22, "HSE06": -0.16, "DD-PBE0": -0.18, "HISS": -0.26, "HSE06, relaxed": -0.15}, "barrier_eV": {"r²SCAN": 0.5, "HSE06": 0.54, "DD-PBE0": 0.52, "HISS": 0.47, "HSE06, relaxed": 0.55}, "barrier's_range_across_methods": {"eV": 0.08, "percent_of_their_mean": 15}, "zero-point_change_eV": 0.02, "rates": {"100 °C": {"prefactor_THz": 1.9, "log10_of_the_rate_per_second": {"r²SCAN": 5.6, "HSE06": 5.0, "DD-PBE0": 5.2, "HISS": 6.0, "HSE06, relaxed": 4.9}, "range_in_decades": 1.1}, "250 °C": {"prefactor_THz": 2.1, "log10_of_the_rate_per_second": {"r²SCAN": 7.5, "HSE06": 7.1, "DD-PBE0": 7.3, "HISS": 7.8, "HSE06, relaxed": 7.1}, "range_in_decades": 0.8}, "400 °C": {"prefactor_THz": 2.2, "log10_of_the_rate_per_second": {"r²SCAN": 8.6, "HSE06": 8.3, "DD-PBE0": 8.4, "HISS": 8.9, "HSE06, relaxed": 8.3}, "range_in_decades": 0.6}}}, {"hop": "the vacancy moves", "saddles_on_the_way": 1, "film's_change": {"furthest_move": "O by 3.28 Å", "move_over_0.5_Å": "4 O and 4 Zn", "bonds_broken": "7 Zn–O", "bonds_made": "1 In–O and 5 Zn–O"}, "saddle": {"its_unstable_mode_moves_most": "O", "moving_O's_metals": "Zn at 1.87 Å (3 O), Zn at 2.01 Å (4 O), Zn at 2.05 Å (4 O)", "atoms_within_3.5_Å_of_the_moving_O_xyz": "O 0.00 0.00 0.00; Zn -0.23 -1.47 1.14; Zn 0.19 -0.89 -1.79; Zn 0.65 1.28 1.46; Zn -2.35 0.95 -0.69; O -1.22 2.36 -1.11; O 1.79 -1.95 -1.42; O -1.11 2.18 1.77; O -1.45 -1.00 2.52; Zn 3.17 -0.56 -0.36; Zn -2.46 0.62 2.17; O -0.09 0.41 -3.45; O 0.64 -3.14 1.39", "imaginary_wavenumber_cm⁻¹": 91}, "end": {"metals_about_the_emptied_site": "Zn4"}, "end_over_the_start_eV": {"r²SCAN": 0.08, "HSE06": 0.09, "DD-PBE0": 0.06, "HISS": -0.1, "HSE06, relaxed": 0.09}, "barrier_eV": {"r²SCAN": 0.66, "HSE06": 0.78, "DD-PBE0": 0.78, "HISS": 0.82, "HSE06, relaxed": 0.78}, "barrier's_range_across_methods": {"eV": 0.16, "percent_of_their_mean": 21}, "zero-point_change_eV": -0.04, "rates": {"100 °C": {"prefactor_THz": 110.0, "log10_of_the_rate_per_second": {"r²SCAN": 5.1, "HSE06": 3.6, "DD-PBE0": 3.5, "HISS": 2.9, "HSE06, relaxed": 3.5}, "range_in_decades": 2.2}, "250 °C": {"prefactor_THz": 110.0, "log10_of_the_rate_per_second": {"r²SCAN": 7.7, "HSE06": 6.6, "DD-PBE0": 6.5, "HISS": 6.1, "HSE06, relaxed": 6.5}, "range_in_decades": 1.6}, "400 °C": {"prefactor_THz": 110.0, "log10_of_the_rate_per_second": {"r²SCAN": 9.1, "HSE06": 8.2, "DD-PBE0": 8.2, "HISS": 7.9, "HSE06, relaxed": 8.2}, "range_in_decades": 1.2}}}]}, {"charge": "0", "start": {"vacant_O_site_in_the_perfect_film": {"its_metals_(and_how_many_O_each_has)": "Zn at 1.89 Å (4 O), Zn at 1.99 Å (4 O), Zn at 2.03 Å (4 O), Zn at 2.08 Å (4 O)", "Bader_charge_e": -1.28, "electron's_potential_energy_over_the_mean_at_O_eV": 0.21}, "trapped_electrons": {"of_the_highest_filled_level": "Zn with 2 O has 13% (and gains 0.54 e), Zn with 3 O has 12% (and gains 0.38 e), Zn with 3 O has 10% (and gains 0.32 e)", "closest_of_those_metals": "Zn–Zn at 2.39 Å, against 2.76 in the perfect film"}}, "search": "14 relaxations at neighbouring places, 15 NEBs and 16 saddles", "ionising": "It can give electrons to the conduction band. In r²SCAN the lowest such way found has its top 0.42 eV over the start. That is only an upper bound, and has no rate, since the band lies well over its true edge at this k-point.", "hops": "None with a converged saddle and its electrons trapped all the way was found within about 3.5 eV, which doesn't show that there is none."}], "note_on_the_runs": "A run of rough relaxations has up to four, with the time of all and the steps of the longest.", "run_times": ["rough r²SCAN relaxations of a search, in our DFT code, 8 runs (155 atoms): 51 to 321 s each on 8 vCPUs (AMD EPYC).", "rough r²SCAN bands, with their saddles and descents, in our DFT code, 42 runs (155 atoms): 75 to 1,350 s each on 8 vCPUs (AMD EPYC, Intel Xeon).", "r²SCAN saddle search and single point, in our DFT code, 4 runs (155 atoms): 218 to 476 s each on 8 vCPUs (AMD EPYC).", "single points in HSE06, DD-PBE0, HISS, with the search for lower states, in our DFT code, 6 runs (155 atoms): 36 to 53 s each on one H200.", "HSE06 saddle search and single point, in our DFT code, 3 runs (155 atoms): 23 to 32 s each on one H200.", "r²SCAN relaxation and single point, in our DFT code, 3 runs (155 atoms): 196 to 216 s each on 8 vCPUs (AMD EPYC).", "HSE06 relaxation and single point, in our DFT code, 3 runs (155 atoms): 21 to 28 s each on one H200.", "the whole cell's rough r²SCAN force constants, by finite differences, in our DFT code, 4 runs (155 atoms): 145 to 201 s each on one H200."]}